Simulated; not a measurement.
{"property": "nucleation of a metal on a surface: a small cluster, flat against heaped", "metal": "Ti", "atoms": 5, "substrate": "Ti(0001)", "series": ["Ti clusters on Ti(0001), by the number of atoms", "Clusters of 5 atoms on Ti(0001), by the metal", "Clusters of 5 Ti atoms, by the substrate"], "slab": "The slab was cut from the bulk crystal, and its lowest 32 atoms are held. Its cell has 64 atoms.", "method": "Plane-wave PAW DFT, with a dipole correction, a 3×3 k-mesh and 0.15 eV of Gaussian smearing, from which the energies are extrapolated to none. PBEsol (cutoff 420 eV) chose the structures. r²SCAN+rVV10 (450 eV) and RPBE (420 eV) relaxed those again wherever they give a value, with no wider search. Each of these has its own lattice constant, with r²SCAN+rVV10's c/a. In the DFT code each final energy had a search for lower electronic states with collinear spins, which doesn't try every magnetic order. There is no spin–orbit, zero-point or thermal term, and no vibrations were calculated. The free atom is in each method's lowest state, which needn't be the real atom's.", "search": "The learned potentials PET-MAD-S v1.6.0 and PET-OMat-S v1.0.0 (with D3) relaxed 200 random, grown and altered starts, and any that split or came within 4.3 Å of its periodic image was dropped. PBEsol at 420 eV on a 2×2 k-mesh shifted off Γ began to relax 15 of their low structures, and went on with 7, of which 3 had the full settings. A potential also chose some of the relaxations' steps, but every structure here ends on DFT's own forces (at most 0.06 eV/Å, or 0.08 in the other relaxed methods).", "definitions": "A cluster is heaped if an atom sits on top of others, or stands over 1.2 Å above one and clearly further from the slab, so an upright one counts. Any other is called flat, and can be tilted, puckered or even three-dimensional. Either may be a saddle. One under which a bond of the slab has parted counts apart, as reacted. Reactions, alloying and defects weren't searched for. But for their difference, the energies are of the lower of flat and heaped, and a positive binding is a gain.", "known_errors": "This method missed our own marks against measurements. In r²SCAN+rVV10, dimers' binding on metals had a median error of 47% (0.09 eV; always guessing the measured median gives 34%), too strong in 6 of 14, with the right sign in 10 of 11 changes over 0.1 eV. Lone atoms' binding, nearly all on metals, had a median error of 26% (0.53 eV; always guessing the measured median gives 15%), too strong in 21 of 26, with the right sign in 48 of 62 changes over 0.1 eV. Whether the flat cluster of six is the lower gave the observed wetting in 50 of 59 pairs, and wrongly said 'wets' in 9 and 'does not wet' in 0, while guessing that metals alone are wetted gets 50. No nitride, silica or passivated face was among these. A search of twice the effort from another seed, on 25 random pairs of this sort, ended over 0.1 eV lower for 8 of 129 structures and as much higher for 1 (by at most 1.2 eV, or 11% of that one's binding against free atoms). It found 6 forms that the first hadn't, and missed 3. With a denser mesh (and a metal one layer thicker) or a wider sheet, the binding per atom of 12 clusters of four against free atoms moved by at most 0.09 eV (2%). Heaped less flat moved by at most 0.11 eV (10% of its mean size), but for one case whose new search missed the lowest heap, by 2.0 eV.", "doubts": ["Some of these results are doubtful; see the notes after them."], "energies_eV": {"heaped less flat, for the whole cluster (positive if flat is lower)": {"PBEsol": 1.63, "r²SCAN+rVV10": 1.3, "RPBE": 1.31}, "binding per atom, against lone adatoms": {"PBEsol": 0.41, "r²SCAN+rVV10": 0.13, "RPBE": 0.33}, "binding of the last atom, against a lone adatom": {"PBEsol": 0.59, "r²SCAN+rVV10": 0.21, "RPBE": 0.44}, "energy per atom over the bulk metal": {"PBEsol": 0.32, "r²SCAN+rVV10": 0.55, "RPBE": 0.38}, "binding per atom, against free atoms": {"PBEsol": 5.5, "r²SCAN+rVV10": 4.33, "RPBE": 4.43}, "binding against two clusters, of 3 and 2 atoms": {"PBEsol": 0.59, "r²SCAN+rVV10": 0.38, "RPBE": 0.39}}, "agreement_on_the_sign": {"heaped less flat, for the whole cluster (positive if flat is lower)": "all 3 methods agree", "binding per atom, against lone adatoms": "all 3 methods agree"}, "changes_of_form": ["The methods' values for the heaped cluster are of unlike magnetic states, whose atoms' moments sum to 0.0 μB in PBEsol, 5.0 μB in r²SCAN+rVV10 and 1.8 μB in RPBE."], "structures_in_PBEsol": {"surface_cell_ang": [[11.6, 0.0], [5.8, 10.05]], "flat": {"shape": "planar", "raised_atoms": 0, "distances_between_neighbours_ang": [2.77, 2.77, 2.78, 2.79, 2.82, 2.82], "each_atom's_nearest_in_the_slab_ang": ["Ti 2.51, Ti 2.60, Ti 2.88", "Ti 2.51, Ti 2.61", "Ti 2.51, Ti 2.60, Ti 2.88", "Ti 2.62, Ti 2.62, Ti 2.93, Ti 2.94", "Ti 2.51, Ti 2.61"], "heights_over_the_clean_slab's_highest_atom_but_H_ang": [1.95, 1.95, 1.95, 2.08, 1.95], "largest_move_of_a_slab_atom_but_H_ang": 0.36, "atoms'_Hirshfeld_moments_muB": [0.0, 0.0, 0.0, 0.0, 0.0], "moment_of_the_cell_muB": 10.6, "work_function_eV": 3.58, "binding_within_the_cluster_lifted_off_and_frozen_eV": 9.92, "binding_of_that_frozen_cluster_to_the_slab_eV": 17.59, "distance_to_its_periodic_image_ang": 6.7, "atoms_from_its_middle_ang": ["Ti 0.02 2.81 -0.02", "Ti -0.01 -2.78 -0.03", "Ti -2.42 -1.43 -0.02", "Ti 0.00 0.00 0.10", "Ti 2.41 1.40 -0.03"], "nearest_slab_atoms_ang": ["Ti -3.72 -1.24 -2.16", "Ti -0.79 3.84 -2.16", "Ti 0.73 -3.82 -2.19", "Ti 3.67 1.27 -2.18", "Ti 0.74 1.32 -2.03", "Ti -0.77 -1.30 -2.03", "Ti 2.11 3.65 -1.83", "Ti -2.11 -3.65 -1.83", "Ti 2.01 -1.16 -1.69", "Ti -2.03 1.17 -1.68"]}, "heaped": {"shape": "three-dimensional", "raised_atoms": 1, "distances_between_neighbours_ang": [2.31, 2.4, 2.68, 2.7, 2.8, 2.81, 2.89, 2.92, 2.98], "each_atom's_nearest_in_the_slab_ang": ["Ti 2.56, Ti 2.62", "Ti 2.66, Ti 2.69, Ti 2.84", "Ti 2.65, Ti 2.71, Ti 2.85", "Ti 2.56, Ti 2.62", "Ti 4.24"], "heights_over_the_clean_slab's_highest_atom_but_H_ang": [2.06, 2.1, 2.12, 2.04, 3.87], "largest_move_of_a_slab_atom_but_H_ang": 0.25, "atoms'_Hirshfeld_moments_muB": [0.0, 0.0, 0.0, 0.0, 0.0], "moment_of_the_cell_muB": 11.5, "work_function_eV": 3.52, "binding_within_the_cluster_lifted_off_and_frozen_eV": 13.74, "binding_of_that_frozen_cluster_to_the_slab_eV": 12.14, "distance_to_its_periodic_image_ang": 7.4, "atoms_from_its_middle_ang": ["Ti -1.49 -0.21 -0.38", "Ti 0.40 -2.28 -0.34", "Ti -0.44 2.26 -0.31", "Ti 1.46 0.20 -0.40", "Ti 0.07 0.02 1.43"], "nearest_slab_atoms_ang": ["Ti 2.08 -1.27 -2.40", "Ti -0.71 -1.31 -2.55", "Ti 0.53 1.31 -2.58", "Ti -2.21 1.35 -2.36", "Ti 0.67 -3.73 -2.59", "Ti -0.80 3.77 -2.54", "Ti 3.47 1.23 -2.44", "Ti -3.61 -1.18 -2.41"]}}, "lone_adatom": {"binding_against_the_free_atom_eV": {"PBEsol": 5.09, "r²SCAN+rVV10": 4.2, "RPBE": 4.11}, "in_PBEsol": {"each_atom's_nearest_in_the_slab_ang": ["Ti 2.20"], "heights_over_the_clean_slab's_highest_atom_but_H_ang": [1.8], "largest_move_of_a_slab_atom_but_H_ang": 0.39, "atoms'_Hirshfeld_moments_muB": [1.2], "moment_of_the_cell_muB": 18.3, "work_function_eV": 4.06}}, "free_atom's_unpaired_electrons": {"PBEsol": 4.0, "r²SCAN+rVV10": 4.0, "RPBE": 3.7}, "bulk_metal_cohesive_energy_eV": {"PBEsol": 5.82, "r²SCAN+rVV10": 4.87, "RPBE": 4.81}, "clean_slab_in_PBEsol": {"work_function_eV": 4.47}, "other_runs": "Those of the lone adatom, the clean slab and the other references are in this pair's record of two atoms, and each smaller cluster's in its own.", "notes_on_the_results": {"doubts": ["The program questioned the state or energy of the lone adatom in PBEsol (unconfirmed_state), the flat cluster of 4 in PBEsol (unconfirmed_state), the heaped cluster of 4 in PBEsol (unconfirmed_state), the flat cluster in PBEsol (unconfirmed_state), the heaped cluster in PBEsol (unconfirmed_state) and the clean slab in PBEsol (unconfirmed_state).", "The clean slab is magnetic in PBEsol, r²SCAN+rVV10 and RPBE, which may be an artefact, and the energies there include whatever of that magnetism the metal quenches."]}, "run_times": ["search for a cluster's structures on the learned potential PET-MAD-S v1.6.0 (69 atoms): 509 s on 8 vCPUs (AMD EPYC).", "search for a cluster's structures on the learned potential PET-OMat-S v1.0.0 (69 atoms): 471 s on 8 vCPUs (AMD EPYC).", "PBEsol points of a first look at a cluster (first steps chosen on PET-MAD-S v1.6.0, corrected to them), in the DFT code, 7 runs (69 atoms): 359 to 2,166 s each on 8 vCPUs (AMD EPYC, Intel Xeon).", "PBEsol points of a first look at a cluster (first steps chosen on PET-OMat-S v1.0.0, corrected to them), in the DFT code, 8 runs (69 atoms): 402 to 2,299 s each on 8 vCPUs (AMD EPYC, Intel Xeon).", "PBEsol points that relax a cluster (first steps chosen on PET-MAD-S v1.6.0, corrected to them), in the DFT code, 2 runs (69 atoms): 197 to 229 s each on 8 vCPUs (AMD EPYC).", "PBEsol points that relax a cluster (first steps chosen on PET-OMat-S v1.0.0, corrected to them), in the DFT code, 2 runs (69 atoms): 725 to 819 s each on 8 vCPUs (AMD EPYC).", "PBEsol points that relax a cluster, with the search for lower states (first steps chosen on PET-OMat-S v1.0.0, corrected to them), in the DFT code, 2 runs (69 atoms): 1,069 to 2,117 s each on 16 vCPUs (AMD EPYC).", "PBEsol points that relax a cluster, with the search for lower states (first steps chosen on PET-MAD-S v1.6.0, corrected to them), in the DFT code (69 atoms): 2,352 s on 16 vCPUs (AMD EPYC).", "r²SCAN+rVV10 points that relax a cluster, with the search for lower states (first steps chosen on PET-OMat-S v1.0.0, corrected to them), in the DFT code (69 atoms): 2,163 s on 16 vCPUs (Intel Xeon).", "RPBE points that relax a cluster, with the search for lower states (first steps chosen on PET-OMat-S v1.0.0, corrected to them), in the DFT code (69 atoms): 901 s on 16 vCPUs (AMD EPYC).", "PBEsol single points of a cluster lifted off its slab, with the search for lower states, in the DFT code, 2 runs (5 atoms): 245 to 272 s each on 8 vCPUs (Intel Xeon).", "r²SCAN+rVV10 points that relax a cluster, with the search for lower states (first steps chosen on PET-MAD-S v1.6.0, corrected to them), in the DFT code (69 atoms): 3,899 s on 16 vCPUs (Intel Xeon).", "RPBE points that relax a cluster, with the search for lower states (first steps chosen on PET-MAD-S v1.6.0, corrected to them), in the DFT code (69 atoms): 730 s on 16 vCPUs (Intel Xeon)."]}